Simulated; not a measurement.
{"formula": "SrPt2SnGe", "space_group": "P4/nmm", "property": "orbital make-up of the electronic states", "method": {"name": "r²SCAN, with Löwdin's projections of the states", "program": "our DFT code", "known_error": "In our tests on 61 crystals, our DFT code and VASP agreed within 0.05 eV on a centre and 1 point on a share nine times in ten, but another choice of orbitals often changes a share by 10 to 60% of itself, and typically moves a centre by 0.1 eV, or by 0.3 for an early metal's d and 0.7 for a metal's p."}, "notes": ["Our DFT code projects the states on free atoms' orbitals, made orthogonal by Löwdin's method, and our own script averages over energy, so counts and shares are approximate.", "A shell's centre is the mean energy of the middle 80% of its filled states, over all its element's atoms, and its marks are the means around their 10% and 90% points. Its count includes its share of the bonds, so a formally empty shell has one too.", "Energies are from the Fermi level, and states are counted down to −12 eV, or −17 for Sn 5s, Sn 5p, Ge 4s and Ge 4p. A shell may have gaps between its marks, so its centre is a mean and needn't be a level. Weight in a distant band can pull a mark far out, and the centre too.", "Densities of states are of both spins, and are converged to about 5%, except beside narrow peaks and in dips. Those at the Fermi level are averaged over about 0.1 eV, so beside a steep edge they take in its tail.", "The rest of the states lies in shells that aren't named, such as most elements' outer s, or in no orbital, as between the atoms. Most metals' empty p shells aren't projected on, so their neighbours' counts and shares take in part of that weight.", "The empty d shell of Sr is projected on for the shares, and not for the counts.", "The d shell of Sr is wide enough to take in part of the neighbours' states, so its weight at the Fermi level can be too high.", "These states are calculated without spin–orbit coupling, which would split Pt 5d and Sn 5p."], "structure": {"origin_choice": 2, "cell": {"a": 4.52, "c": 10.395}, "sites": [["Sr", "2c", 0.25, 0.25, 0.2368], ["Pt", "2a", 0.75, 0.25, 0], ["Pt", "2c", 0.25, 0.25, 0.646], ["Sn", "2b", 0.75, 0.25, 0.5], ["Ge", "2c", 0.25, 0.25, 0.8853]], "relaxed_in": "r²SCAN", "starting_structure": "a guess, made by putting other elements into another crystal's structure, and relaxing or resizing it with learned potentials"}, "values": {"filled_shells": {"Pt 5d": {"electrons_per_atom": 9.1, "centre_eV": -3.59, "lower_mark_eV": -5.2, "upper_mark_eV": -1.9}, "Sn 5s": {"electrons_per_atom": 1.5, "centre_eV": -7.8, "lower_mark_eV": -10.4, "upper_mark_eV": -2.1}, "Sn 5p": {"electrons_per_atom": 2.9, "centre_eV": -3.49, "lower_mark_eV": -7.4, "upper_mark_eV": -0.5}, "Ge 4s": {"electrons_per_atom": 1.6, "centre_eV": -9.18, "lower_mark_eV": -10.6, "upper_mark_eV": -2.5}, "Ge 4p": {"electrons_per_atom": 3.0, "centre_eV": -3.84, "lower_mark_eV": -5.9, "upper_mark_eV": -0.6}}, "states_at_the_fermi_level_per_eV_per_atom": 0.41, "mean_states_per_eV_per_atom_in_ranges_from_the_fermi_level": {"−1.5 to 0 eV": 0.46, "−0.3 to 0 eV": 0.48, "0 to 0.3 eV": 0.38, "0 to 1.5 eV": 0.39}, "shares_at_the_fermi_level_percent": {"Pt 5d": 28, "Ge 4p": 23, "Sr 4d": 19, "Sn 5p": 17, "Ge 4s": 2, "Sn 5s": 2, "the rest": 9}, "states_at_the_fermi_level_per_eV_per_atom_of_its_element": {"Sr 4d": 0.39, "Pt 5d": 0.29, "Sn 5s": 0.043, "Sn 5p": 0.36, "Ge 4s": 0.045, "Ge 4p": 0.47}}, "ground_state": {"method": "r²SCAN", "program": "our DFT code", "energy_above_hull_meV_per_atom": 5, "magnetic_order": "none"}, "notes_on_the_results": {"notes": ["Within 1.5 eV of the Fermi level the density of states, per eV and atom and averaged over about 0.1 eV, is highest (0.61) at −0.75 eV. Within 1.5 eV of the Fermi level it is lowest (0.35) at +1.20 eV."]}, "run_times": {"this_property": ["Our DFT code, r²SCAN single point with density of states, 2 runs (10 atoms, 256 k-points, 1,575-point k-mesh for the density of states): 18 to 26 s each on 16 vCPUs (AMD EPYC).", "Of these, the runs added for the analysis of the shells (methods run: r²SCAN) used 4.8 vCPU-minutes.", "Of these, the runs added for the analysis of the Fermi level (methods run: r²SCAN) used 6.9 vCPU-minutes.", "A calculation may also rest on runs that weren't added for it."]}}